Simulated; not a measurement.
{"reaction": "Rh(hfac)(CO) + CH3OH → RhH(CH3O)(hfac)(CO)", "what": "Oxidative addition in the gas: the metal inserts into the O–H bond of CH3OH.", "abbreviations": {"hfac": "hexafluoroacetylacetonate, C5HO2F6"}, "about": "One reaction of two uncharged molecules in the gas. The first is a precursor for atomic layer or chemical vapour deposition, a fragment of one or the product of its earlier exchanges, and the other a co-reactant, etchant, by-product or radical that it may meet. Such reactions run where doses overlap, and are only analogues of those on a surface. The reaction was listed by rule, so the same pair may react faster in another way, and its molecules may never have been made. Each is taken as a monomer, though some, such as BH3 and many of Al's, dimerise. Formulas show which atoms are joined, and no multiple bonds.", "method": {"program": "PySCF 2.15.1, in Gaussian basis sets with density fitting. Elements beyond Kr have scalar-relativistic core potentials, and lighter ones no relativity.", "search": "The learned potential OrbMol-v2 searched each molecule's shapes, conformers and spins. It sought the path from random guesses with the bonds half made, and by drawing the free molecules together, and followed each saddle down on both sides. Isomers of one complex are taken to interconvert freely.", "structures": "The lowest few forms of each molecule and the lowest path's saddles were relaxed in ωB97X-D3(BJ), in def2-TZVP with def2-SVP on C and H. So were that path's intermediates, and the reactants' complex and the deepest one where the potential binds them by over 34 kJ/mol, in one whole spin. That functional also gave the harmonic vibrations (by finite differences), the dipoles, the Mayer bond orders and the Hirshfeld charges, whose free atoms are spherical, spin-restricted Hartree–Fock ones.", "energies": "Single points on those structures in def2-TZVPD, with no counterpoise correction. ωB97M-V is the main method, and each molecule has the spin that is lowest in it. Open shells are unrestricted, and so is a singlet saddle, pair's complex or molecule with a partly filled d shell, where ωB97X-D3(BJ) finds that lower. Those states were tested for stability only in that functional, from which the others start. The d⁰ molecules of Cr, Ru and Os were tested too, unless a doubt says otherwise, but are taken as open shells only where all four functionals prefer that by 8 kJ/mol or more, since exact exchange favours it. Other singlet molecules are restricted and untested. r²SCAN has no exact exchange, and usually puts barriers too low. Spin–orbit coupling is left out, but for the levels of free O, OH and halogen atoms, which are from separate first-order PBE0 runs in our DFT code.", "thermal_terms": "Ideal gases at 1 bar, of rigid rotors with unscaled harmonic vibrations, each in one conformer. The entropy of modes under about 100 cm⁻¹ is damped by Grimme's formula. All the methods share these terms.", "rates": "Transition-state theory from the free reactants over each saddle, with Eckart's tunnelling. That is in series with their meeting, as hard spheres 5 Å across, and with the products' parting, by detailed balance with such a meeting (or for a single product, with its falling apart at kT/h). They're forward rates, in the limit of high pressure, with any complex in a steady state. An error of 10 kJ/mol changes one eightfold at 300 °C. The shared entropies' error can be tenfold too, and isn't in the spread."}, "known_errors": ["Against measurements on small molecules, ωB97M-V missed three of our five marks. Its reaction enthalpies are off by 7 kJ/mol on average (8%) in 27 cases with no transition metal, which passed, and by 20 (24%) in 14 with one, which missed. Its 16 rates of abstraction are off threefold on average, which passed. Its 12 other rates are off twentyfold, and their changes between like cases by 106%, which missed. The worst are its only two of transition metals: Ti(NMe2)4 with NH3 is ten million times too slow, for no known reason, and Fe(CO)4 with H2, which changes spin, 20,000 times too fast. Its 20 activation energies are off by 7 kJ/mol (42%), which missed. In that order CCSD(T), which lacks that Ti case, is off by 6%, 16%, elevenfold, eightfold and 21%. Four more cases have no calculated rate. Nearly all the rates are of silanes and germanes, and none is of Mo, W, Ru, Rh or Ir, nor of an exchange between centres, a silylation, an addition to an oxo or a transfer of O.", "In 47 random cases with a rate, most of them small, a separate search from other random starts gave one over ten times higher in 1 (2%), by 300,000 times, and over ten times lower in 2.", "DFT refines only the potential's lowest saddle for a stage, unless that fails. "], "molecules": {"Rh(hfac)(CO)": {"spin": "singlet", "other_spins_over_it_kJ_mol": {"triplet": {"ωB97M-V": 22.5, "PW6B95-D3(BJ)": 30.1, "PBE0-D3(BJ)": 24.9, "r²SCAN-D4": 31.2}}, "charges_e": ["Rh +0.31"], "dipole_D": 1.5, "symmetry_number": 1}, "CH3OH": {"spin": "singlet", "reacting_bonds": ["O–H 0.96 Å, order 0.98"], "charges_e": ["O -0.26"], "dipole_D": 1.78, "symmetry_number": 1}, "RhH(CH3O)(hfac)(CO)": {"spin": "singlet", "reacting_bonds": ["Rh–O 1.93 Å, order 0.86", "Rh–H 1.50 Å, order 0.96"], "charges_e": ["Rh +0.47"], "dipole_D": 0.92, "symmetry_number": 1}}, "the_parted_bond_in_the_product": "O–H 2.63 Å, order 0.03", "reaction_enthalpy_at_298_K_kJ_mol": {"ωB97M-V": -25.7, "PW6B95-D3(BJ)": -20.7, "PBE0-D3(BJ)": -28.1, "r²SCAN-D4": -65.9, "range": "45.2 kJ/mol, 129% of their mean size", "signs": "agree"}, "of_which_zero_point_kJ_mol": -0.8, "reaction_entropy_at_298_K_J_mol_K": -171.2, "ωB97M-V_reaction_free_energy_at_1_bar_kJ_mol": {"100 °C": 38.6, "200 °C": 56.2, "300 °C": 73.7, "400 °C": 90.9}, "paths": [{"whole_spin": "singlet", "tries": 264, "path": "The lowest found. A lower one may exist.", "stages": [{"saddle_between": "the reactants' complex and the product, by descents on the potential, whose saddle is like this one", "imaginary_mode_cm-1": "1021i", "enthalpy_over_the_free_reactants_at_298_K_kJ_mol": {"ωB97M-V": 14.5, "PW6B95-D3(BJ)": 14.9, "PBE0-D3(BJ)": 6.7, "r²SCAN-D4": -29.8, "range": "44.7 kJ/mol, 271% of their mean size", "signs": "differ"}, "of_which_zero_point_kJ_mol": -4.6, "entropy_at_298_K_J_mol_K": -174.2, "parting": ["O–H 1.55 Å, order 0.26"], "forming": ["Rh–O 2.00 Å, order 0.66", "Rh–H 1.53 Å, order 0.75"], "charge_on_the_first_reactants_atoms_e": 0.15, "structure_Å": "Rh 0.00 0.00 0.00; C 0.32 1.57 0.97; O 0.50 2.52 1.56; O -0.37 -1.68 -1.09; C 0.40 -2.68 -1.17; C 1.67 -2.85 -0.62; H 2.20 -3.79 -0.80; C 2.30 -1.85 0.13; O 1.86 -0.71 0.45; C 3.73 -2.10 0.65; F 4.20 -3.31 0.32; F 4.57 -1.18 0.14; F 3.76 -1.99 1.99; C -0.21 -3.82 -2.03; F -0.41 -3.38 -3.28; F -1.39 -4.20 -1.52; F 0.59 -4.89 -2.09; C -2.66 -0.03 -1.22; H -2.89 -1.03 -0.83; H -3.61 0.53 -1.32; H -2.22 -0.14 -2.23; O -1.83 0.73 -0.36; H -1.28 -0.10 0.84"}], "lowest_complexes_found": [{"what": "the reactants' complex", "enthalpy_over_the_free_reactants_at_298_K_kJ_mol": {"ωB97M-V": -120.9, "PW6B95-D3(BJ)": -117.0, "PBE0-D3(BJ)": -120.1, "r²SCAN-D4": -133.4, "range": "16.4 kJ/mol, 13% of their mean size", "signs": "agree"}, "entropy_at_298_K_J_mol_K": -162.8, "parting": ["O–H 0.97 Å, order 0.94"], "forming": ["Rh–O 2.11 Å, order 0.38", "Rh–H 2.50 Å, order 0.00"], "charge_on_the_first_reactants_atoms_e": -0.21}]}], "rates": {"°C": [100, 200, 300, 400], "log10_rate_constant_cm3_per_molecule_and_s": {"ωB97M-V": [-17.3, -16.8, -16.4, -16.1], "PW6B95-D3(BJ)": [-17.3, -16.9, -16.5, -16.2], "PBE0-D3(BJ)": [-16.2, -16.0, -15.7, -15.5], "r²SCAN-D4": [-11.4, -12.1, -12.5, -12.8], "range": [5.9, 4.8, 4.0, 3.4]}, "ωB97M-V_log10_chance_per_collision": [-7.9, -7.5, -7.1, -6.9], "ωB97M-V_limited_at_300_°C_by": "a saddle", "ωB97M-V_tunnelling_factor_at_the_highest_saddle": [2.0, 1.5, 1.4, 1.3]}, "doubts": ["A single product has to lose its energy in collisions, so at a reactor's low pressure the rate can be far lower, or the product may fall apart in another way."], "run_times": ["search over shapes, conformers and spins, with the learned potential OrbMol-v2, 3 runs (6 to 23 atoms): 12 to 110 s each on 4 vCPUs (AMD EPYC, Intel Xeon).", "ωB97X-D3(BJ) relaxations and vibrations, and single points in four functionals, in PySCF (17 atoms): 8,843 s on 16 vCPUs (AMD EPYC).", "ωB97X-D3(BJ) relaxations and vibrations, and single points in four functionals, in PySCF (6 atoms): 31 s on 4 vCPUs (AMD EPYC).", "ωB97X-D3(BJ) relaxations and vibrations, and single points in four functionals, in PySCF (23 atoms): 3,765 s on 32 vCPUs (AMD EPYC).", "search for a reaction's path, with the learned potential OrbMol-v2, 3 runs (23 atoms): 430 to 1,426 s each on 16 vCPUs (AMD EPYC, Intel Xeon).", "ωB97X-D3(BJ) saddle search and vibrations, and single points in four functionals, in PySCF (23 atoms): 3,091 s on 32 vCPUs (AMD EPYC).", "ωB97X-D3(BJ) relaxation of a complex, its vibrations, and single points in four functionals, in PySCF (23 atoms): 3,115 s on 32 vCPUs (AMD EPYC)."]}